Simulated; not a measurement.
{"formula": "CeRuGeSi", "space_group": "P2_1/m", "property": "magnetic ground state among collinear orders", "method": {"name": "r²SCAN", "program": "dft", "known_error": "On compounds of Ce, Yb and the actinides in our tests, it told rightly whether a magnet has a net moment or is an antiferromagnet in 29 of 41, and gave moments to 30 of 43 that have no magnetic order. Its competing phases and elements may have used any of our builds. Put on one zero, their energies agreed within 0.13 meV per atom in nine of ten, but about one magnetic run in fifty ended in another state."}, "notes": ["The moments are spins alone, and a site's is that within a sphere whose radius is about 0.4 of its atom's shortest bond.", "r²SCAN leaves the 4f electron of trivalent Ce at the Fermi level, which can make an insulator a metal. A partly filled 4f shell has several states in r²SCAN, and a calculation can end in one that is up to 0.1 eV per atom above the lowest.", "r²SCAN can give a metal moments that are too large, or that the real one lacks, and can choose the wrong order.", "The moment on Ce is the spin alone, without the orbital moment, which opposes the spin and is usually larger."], "caution": "Some of these results are doubtful; see the notes after them.", "structure": {"cell": {"a": 4.459, "b": 4.17, "c": 8.427, "beta": 102.57}, "sites": [["Ce", "2e", 0.1034, 0.25, 0.2077], ["Ru", "2e", 0.3826, 0.25, 0.6065], ["Ge", "2e", 0.4466, 0.25, 0.9037], ["Si", "2e", 0.8321, 0.25, 0.5039]], "relaxed_in": "r²SCAN", "starting_structure": "a guess, made by putting other elements into another crystal's structure, and relaxing or resizing it with learned potentials"}, "values": {"magnetic_order": "antiferromagnetic", "kind_of_order_is_decided_in_this_method": true, "net_moment_μB_per_formula_unit": 0.0, "site_moments_μB": {"Ce": [0.86, -0.86]}, "list_of_orders": [{"order": "the ground state's order (spins opposed in all of the Ce–Ce pairs at 3.99 Å, all at 4.47 Å and none at 5.64 Å)", "energy_meV_per_magnetic_atom": -17.2}, {"order": "spins opposed in half of the Ce–Ce pairs at 3.99 Å, none at 4.47 Å and half at 5.64 Å", "energy_meV_per_magnetic_atom": -14.6}, {"order": "spins opposed in none of the Ce–Ce pairs at 3.99 Å, all at 4.47 Å and all at 5.64 Å", "energy_meV_per_magnetic_atom": -11.9}, {"order": "spins opposed in half of the Ce–Ce pairs at 3.99 Å, all at 4.47 Å and half at 5.64 Å", "energy_meV_per_magnetic_atom": -3.3}, {"order": "parallel spins", "energy_meV_per_magnetic_atom": 0}]}, "ground_state": {"method": "r²SCAN", "program": "dft", "energy_above_hull_meV_per_atom": 0}, "notes_on_the_results": {"notes": ["By their coarse meshes of k-points, the list's energies can be several meV off.", "Spins are opposed in all of the Ce–Ce pairs at 4.01 Å and in none at 4.17 Å. The spins form (101) layers 1.3 to 2.2 Å apart, two up and two down.", "This is the lowest state found from 11 collinear starts. The list's distances and energies, per Ce, are from rougher runs with fewer k-points, on the structure relaxed from parallel spins. With the two compared states relaxed and with the full k-points, this state lies 19.1 meV per Ce below parallel spins. The list leaves out further states, from −0.8 up."]}}